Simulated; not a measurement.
{"formula": "WTcIr2", "space_group": "Cmcm", "property": "orbital make-up of the electronic states", "method": {"name": "r²SCAN, with Löwdin's projections of the states", "program": "our DFT code", "known_error": "In our tests on 61 crystals, our DFT code and VASP agreed within 0.05 eV on a centre and 1 point on a share nine times in ten, but another choice of orbitals often changes a share by 10 to 60% of itself, and typically moves a centre by 0.1 eV, or by 0.3 for an early metal's d and 0.7 for a metal's p."}, "notes": ["Our DFT code projects the states on free atoms' orbitals, made orthogonal by Löwdin's method, and our own script averages over energy, so counts and shares are approximate.", "A shell's centre is the mean energy of the middle 80% of its filled states, over all its element's atoms, and its marks are the means around their 10% and 90% points. Its count includes its share of the bonds, so a formally empty shell has one too.", "Energies are from the Fermi level, and states are counted down to −12 eV, or −17 for W 5d. A shell may have gaps between its marks, so its centre is a mean and needn't be a level. Weight in a distant band can pull a mark far out, and the centre too.", "Densities of states are of both spins, and are converged to about 5%, except beside narrow peaks and in dips. Those at the Fermi level are averaged over about 0.1 eV, so beside a steep edge they take in its tail.", "The rest of the states lies in shells that aren't named, such as most elements' outer s, or in no orbital, as between the atoms. Most metals' empty p shells aren't projected on, so their neighbours' counts and shares take in part of that weight.", "These states are calculated without spin–orbit coupling, which would split Ir 5d and W 5d."], "caution": "The crystal's structure or ground state is in some doubt; see the notes after the results.", "values": {"filled_shells": {"W 5d": {"electrons_per_atom": 4.9, "centre_eV": -3.22, "lower_mark_eV": -6.3, "upper_mark_eV": -0.7}, "Tc 4d": {"electrons_per_atom": 6.1, "centre_eV": -2.9, "lower_mark_eV": -6.0, "upper_mark_eV": -0.6}, "Ir 5d": {"electrons_per_atom": 7.8, "centre_eV": -3.7, "lower_mark_eV": -6.2, "upper_mark_eV": -1.1}}, "states_at_the_fermi_level_per_eV_per_atom": 0.49, "mean_states_per_eV_per_atom_in_ranges_from_the_fermi_level": {"−1.5 to 0 eV": 0.94, "−0.3 to 0 eV": 0.58, "0 to 0.3 eV": 0.45, "0 to 1.5 eV": 0.5}, "shares_at_the_fermi_level_percent": {"Tc 4d": 37, "Ir 5d": 35, "W 5d": 15, "the rest": 12}, "states_at_the_fermi_level_per_eV_per_atom_of_its_element": {"W 5d": 0.3, "Tc 4d": 0.74, "Ir 5d": 0.35}}, "structure": {"cell": {"a": 5.476, "b": 9.612, "c": 4.392}, "sites": [["W", "4c", 0, 0.1674, 0.25], ["Tc", "4c", 0, 0.6661, 0.25], ["Ir", "8g", 0.2483, 0.4146, 0.25]], "relaxed_in": "r²SCAN", "starting_structure": "a guess, made by putting other elements into another crystal's structure, and relaxing or resizing it with learned potentials"}, "ground_state": {"method": "r²SCAN", "program": "our DFT code", "energy_above_hull_meV_per_atom": 0, "magnetic_order": "none"}, "notes_on_the_results": {"notes": ["Within 1.5 eV of the Fermi level the density of states, per eV and atom and averaged over about 0.1 eV, is highest (1.25) at −0.80 eV. Within 1.5 eV of the Fermi level it is lowest (0.35) at +0.40 eV.", "The remaining notes are on the crystal's structure and ground state.", "Learned potentials relaxed some other structures of this formula and put them higher, and DFT didn't calculate them, so one may still be lower."]}, "run_times": {"this_property": ["Our DFT code, r²SCAN single point with density of states (8 atoms, 8×8×8 k-mesh, 2,940-point k-mesh for the density of states): 45 s on 16 vCPUs (Intel Xeon)."]}}